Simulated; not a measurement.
{"series": "O replaced by 2 F, on fluorinated rutile SnO₂(110), with 4.7 terminal F and 4.7 bridging F per nm²", "what_changes": "the coverage", "about": "These values are gathered from the members' own records, and the series may have further members that aren't given here. A pair of members is compared in the methods that have both. The methods disagree on it if two put it in opposite orders, each by more than any stated margin, and it's otherwise too close to tell if one is within that margin. Signs are counted likewise. A percentage is null where the mean size is within the margin. Agreement between methods doesn't show that they're right.", "quantities": [{"quantity": "the mean energy of O(surface) + 2 HF(g) → 2 F(surface) + H₂O(g), in eV", "methods_and_checks": ["r²SCAN+rVV10, on the lowest structures that a search on learned potentials and DFT's relaxations found. A mean or a change counts from the starting surface. RPBE, rev-vdW-DF2 and HSE06 are single points on the r²SCAN+rVV10 structures and lattice, and of those only rev-vdW-DF2 has dispersion. The cell keeps the untreated lattice, so a modified layer can be strained. Energies have no zero-point, thermal or spin–orbit terms, and none is a barrier. These values haven't been checked against measurements."], "members": [{"member": "0.8 per nm², or 1/6 for each (1×1) cell of the unreconstructed face", "note": "Back bonds broken in the cell, besides those of the atoms that were exchanged: 3 (1 of them to the starting surface's bridging OH, NHₓ or F). Added atoms that lie beneath a neighbour: 0. Atoms other than H, N, O, S and halogens that lie over 1.2 Å from the starting places that they best match: 1 Sn (up to 2.2 Å; 1 lifted by over 1.5 Å, and at most 1.9). New bonds among the surface's own atoms: 1 Sn–F.", "r²SCAN+rVV10": 0.16, "RPBE": -0.18, "rev-vdW-DF2": 0.1, "HSE06": 0.19}, {"member": "1.6 per nm², or 1/3 for each (1×1) cell of the unreconstructed face", "note": "Back bonds broken in the cell, besides those of the atoms that were exchanged: 1. Added atoms that lie beneath a neighbour: 1. Atoms other than H, N, O, S and halogens that lie over 1.2 Å from the starting places that they best match: 1 Sn (up to 2.3 Å; 1 lifted by over 1.5 Å, and at most 1.9).", "r²SCAN+rVV10": -0.1, "RPBE": 0.11, "rev-vdW-DF2": 0.02, "HSE06": 0.14}, {"member": "2.3 per nm², or 1/2 for each (1×1) cell of the unreconstructed face", "note": "Back bonds broken in the cell, besides those of the atoms that were exchanged: 2 (1 of them to the starting surface's bridging OH, NHₓ or F). Added atoms that lie beneath a neighbour: 1. Atoms other than H, N, O, S and halogens that lie over 1.2 Å from the starting places that they best match: 1 Sn (up to 4.8 Å; 1 lifted by over 1.5 Å, and at most 3.4).", "r²SCAN+rVV10": -0.23, "RPBE": -0.25, "rev-vdW-DF2": -0.15, "HSE06": -0.15}, {"member": "3.1 per nm², or 2/3 for each (1×1) cell of the unreconstructed face", "note": "Back bonds broken in the cell, besides those of the atoms that were exchanged: 2 (2 of them to the starting surface's bridging OH, NHₓ or F). Added atoms that lie beneath a neighbour: 3. Atoms other than H, N, O, S and halogens that lie over 1.2 Å from the starting places that they best match: 1 Sn (up to 5.5 Å; 1 lifted by over 1.5 Å, and at most 3.6).", "r²SCAN+rVV10": -0.39, "RPBE": -0.29, "rev-vdW-DF2": -0.27, "HSE06": -0.27}, {"member": "4.7 per nm², or 1 for each (1×1) cell of the unreconstructed face", "note": "Back bonds broken in the cell, besides those of the atoms that were exchanged: 1 (1 of them to the starting surface's bridging OH, NHₓ or F). Added atoms that lie beneath a neighbour: 4. Atoms other than H, N, O, S and halogens that lie over 1.2 Å from the starting places that they best match: 2 Sn (up to 5.5 Å; 2 lifted by over 1.5 Å, and at most 3.6).", "r²SCAN+rVV10": -0.33, "RPBE": -0.21, "rev-vdW-DF2": -0.21, "HSE06": -0.19}], "agreement": {"margin": 0.03, "all methods": {"on_each_member's_sign": {"agree": 3, "disagree": 2}, "on_each_pair's_order": {"agree": 7, "disagree": 2, "too_close_to_tell": 1}}, "RPBE against r²SCAN+rVV10": {"on_each_member's_sign": {"agree": 3, "disagree": 2}, "on_each_pair's_order": {"agree": 7, "disagree": 2, "too_close_to_tell": 1}, "mean_difference": 0.014, "mean_absolute_difference_as_percent_of_the_mean_size": 65.3, "mean_absolute_difference_in_changes_between_members_as_percent_of_their_mean_size": 93.2}, "rev-vdW-DF2 against r²SCAN+rVV10": {"on_each_member's_sign": {"agree": 4, "disagree": 0, "too_close_to_tell": 1}, "on_each_pair's_order": {"agree": 10, "disagree": 0}, "mean_difference": 0.076, "mean_absolute_difference_as_percent_of_the_mean_size": 41.3, "mean_absolute_difference_in_changes_between_members_as_percent_of_their_mean_size": 30.1}, "HSE06 against r²SCAN+rVV10": {"on_each_member's_sign": {"agree": 4, "disagree": 1}, "on_each_pair's_order": {"agree": 10, "disagree": 0}, "mean_difference": 0.122, "mean_absolute_difference_as_percent_of_the_mean_size": 50.4, "mean_absolute_difference_in_changes_between_members_as_percent_of_their_mean_size": 36.1}}}, {"quantity": "the rise of the vacuum level over the slab's inside, in eV", "methods_and_checks": ["r²SCAN+rVV10, on the lowest structures that a search on learned potentials and DFT's relaxations found. A mean or a change counts from the starting surface. RPBE, rev-vdW-DF2 and HSE06 are single points on the r²SCAN+rVV10 structures and lattice, and of those only rev-vdW-DF2 has dispersion. The cell keeps the untreated lattice, so a modified layer can be strained. Energies have no zero-point, thermal or spin–orbit terms, and none is a barrier. These values haven't been checked against measurements. A rebuilt layer's shift of levels depends on the structure that its search ended in, which all the methods share. In 76 such layers a second search moved it by a mean 22% (0.24 eV) in r²SCAN+rVV10, and by up to 2 eV, with a change of sign. It moved 78 plain overlayers' shifts by a mean 4%, and seven of those by 0.05 to 0.5 eV."], "members": [{"member": "0.8 per nm², or 1/6 for each (1×1) cell of the unreconstructed face", "r²SCAN+rVV10": -0.29, "RPBE": -0.28, "rev-vdW-DF2": -0.28, "HSE06": -0.29}, {"member": "1.6 per nm², or 1/3 for each (1×1) cell of the unreconstructed face", "r²SCAN+rVV10": -0.4, "RPBE": -0.38, "rev-vdW-DF2": -0.37, "HSE06": -0.41}, {"member": "2.3 per nm², or 1/2 for each (1×1) cell of the unreconstructed face", "r²SCAN+rVV10": 0.36, "RPBE": 0.34, "rev-vdW-DF2": 0.33, "HSE06": 0.36}, {"member": "3.1 per nm², or 2/3 for each (1×1) cell of the unreconstructed face", "r²SCAN+rVV10": 0.81, "RPBE": 0.77, "rev-vdW-DF2": 0.76, "HSE06": 0.83}, {"member": "4.7 per nm², or 1 for each (1×1) cell of the unreconstructed face", "r²SCAN+rVV10": 0.69, "RPBE": 0.68, "rev-vdW-DF2": 0.66, "HSE06": 0.7}], "agreement": {"margin": 0.03, "all methods": {"on_each_member's_sign": {"agree": 5, "disagree": 0}, "on_each_pair's_order": {"agree": 10, "disagree": 0}}, "RPBE against r²SCAN+rVV10": {"on_each_member's_sign": {"agree": 5, "disagree": 0}, "on_each_pair's_order": {"agree": 10, "disagree": 0}, "mean_difference": -0.008, "mean_absolute_difference_as_percent_of_the_mean_size": 3.9, "mean_absolute_difference_in_changes_between_members_as_percent_of_their_mean_size": 4.4}, "rev-vdW-DF2 against r²SCAN+rVV10": {"on_each_member's_sign": {"agree": 5, "disagree": 0}, "on_each_pair's_order": {"agree": 10, "disagree": 0}, "mean_difference": -0.014, "mean_absolute_difference_as_percent_of_the_mean_size": 5.9, "mean_absolute_difference_in_changes_between_members_as_percent_of_their_mean_size": 5.9}, "HSE06 against r²SCAN+rVV10": {"on_each_member's_sign": {"agree": 5, "disagree": 0}, "on_each_pair's_order": {"agree": 10, "disagree": 0}, "mean_difference": 0.004, "mean_absolute_difference_as_percent_of_the_mean_size": 1.6, "mean_absolute_difference_in_changes_between_members_as_percent_of_their_mean_size": 2.1}}}, {"quantity": "the energy to take off SnF₄(g), in eV", "methods_and_checks": ["r²SCAN+rVV10. Each value is one local removal from the lowest structure that a search found, with ligands from within 5 Å. What stays behind was only relaxed, so a value is an upper bound, and can jump by several eV between members with the atom that was within reach and how well its hole heals. All the methods share those structures, so their agreement doesn't make such a jump a trend in etching. None has been checked against a measurement. RPBE, rev-vdW-DF2 and HSE06 are single points on the r²SCAN+rVV10 structures and lattice, and of those only rev-vdW-DF2 has dispersion. The cell keeps the untreated lattice, so a modified layer can be strained. Energies have no zero-point, thermal or spin–orbit terms, and none is a barrier."], "members": [{"member": "0.8 per nm², or 1/6 for each (1×1) cell of the unreconstructed face", "note": "Bonds cut: 2 Sn–O and 3 Sn–F. It had 4 of its 4 ligands already.", "r²SCAN+rVV10": 6.38, "RPBE": 3.74, "rev-vdW-DF2": 5.19, "HSE06": 5.36}, {"member": "1.6 per nm², or 1/3 for each (1×1) cell of the unreconstructed face", "note": "Bonds cut: 1 Sn–O and 5 Sn–F. It had 4 of its 4 ligands already.", "r²SCAN+rVV10": 3.55, "RPBE": 0.87, "rev-vdW-DF2": 2.58, "HSE06": 2.2}, {"member": "2.3 per nm², or 1/2 for each (1×1) cell of the unreconstructed face", "note": "Bonds cut: 3 Sn–F. It had 4 of its 4 ligands already.", "r²SCAN+rVV10": 2.41, "RPBE": 0.84, "rev-vdW-DF2": 1.81, "HSE06": 1.61}, {"member": "3.1 per nm², or 2/3 for each (1×1) cell of the unreconstructed face", "note": "Bonds cut: 3 Sn–F. It had 4 of its 4 ligands already.", "r²SCAN+rVV10": 1.2, "RPBE": -0.28, "rev-vdW-DF2": 0.68, "HSE06": 0.43}, {"member": "4.7 per nm², or 1 for each (1×1) cell of the unreconstructed face", "note": "Bonds cut: 3 Sn–F. It had 4 of its 4 ligands already.", "r²SCAN+rVV10": 1.77, "RPBE": -0.21, "rev-vdW-DF2": 1.1, "HSE06": 0.75}], "agreement": {"margin": 0.03, "all methods": {"on_each_member's_sign": {"agree": 3, "disagree": 2}, "on_each_pair's_order": {"agree": 9, "disagree": 0, "too_close_to_tell": 1}}, "RPBE against r²SCAN+rVV10": {"on_each_member's_sign": {"agree": 3, "disagree": 2}, "on_each_pair's_order": {"agree": 9, "disagree": 0, "too_close_to_tell": 1}, "mean_difference": -2.07, "mean_absolute_difference_as_percent_of_the_mean_size": 67.6, "mean_absolute_difference_in_changes_between_members_as_percent_of_their_mean_size": 28.6}, "rev-vdW-DF2 against r²SCAN+rVV10": {"on_each_member's_sign": {"agree": 5, "disagree": 0}, "on_each_pair's_order": {"agree": 10, "disagree": 0}, "mean_difference": -0.79, "mean_absolute_difference_as_percent_of_the_mean_size": 25.8, "mean_absolute_difference_in_changes_between_members_as_percent_of_their_mean_size": 14.1}, "HSE06 against r²SCAN+rVV10": {"on_each_member's_sign": {"agree": 5, "disagree": 0}, "on_each_pair's_order": {"agree": 10, "disagree": 0}, "mean_difference": -0.992, "mean_absolute_difference_as_percent_of_the_mean_size": 32.4, "mean_absolute_difference_in_changes_between_members_as_percent_of_their_mean_size": 11.4}}}]}